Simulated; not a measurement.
{"series": "Ordered monolayers: R–SH → RS* + ½ H₂; bare Pt(111); 5.00 molecules per nm²", "what_changes": "the tail", "about": "These values are gathered from the members' own records, and the series may have further members that aren't given here. A pair of members is compared in the methods that have both. The methods disagree on it if two put it in opposite orders, each by more than any stated margin, and it's otherwise too close to tell if one is within that margin. Signs are counted likewise. A percentage is null where the mean size is within the margin. Agreement between methods doesn't show that they're right.", "quantities": [{"quantity": "the energy of the equation, per molecule, in eV", "methods_and_checks": ["Plane-wave PAW DFT in VASP 6.6.1, at 0 K with no vibrations. rev-vdW-DF2 relaxed the structures, and r²SCAN+rVV10, optB88-vdW and BEEF-vdW are single points on those. These calculations missed our marks against measured monolayers, as their changes of work function are off by 69 to 87%, mostly too negative, and their energies are unchecked. A second, harder search of 55 random layers found a packing over 0.1 eV lower for 3 of them, by up to 0.3 eV (16%). It moved their changes of work function, which depend strongly on the packing, by about 0.14 eV (12%) on average, and by up to 1.6 eV."], "members": [{"member": "R = ethyl", "rev-vdW-DF2": -1.57, "r²SCAN+rVV10": -1.72, "optB88-vdW": -1.55, "BEEF-vdW": -1.08}, {"member": "R = butyl", "rev-vdW-DF2": -1.73, "r²SCAN+rVV10": -1.88, "optB88-vdW": -1.78, "BEEF-vdW": -1.21}, {"member": "R = phenyl", "rev-vdW-DF2": -1.52, "r²SCAN+rVV10": -1.68, "optB88-vdW": -1.57, "BEEF-vdW": -0.88}, {"member": "R = benzyl", "rev-vdW-DF2": -1.83, "r²SCAN+rVV10": -2.03, "optB88-vdW": -1.92, "BEEF-vdW": -1.2}, {"member": "R = octyl", "rev-vdW-DF2": -2.0, "r²SCAN+rVV10": -2.17, "optB88-vdW": -2.19, "BEEF-vdW": -1.39}, {"member": "R = 11-aminoundecyl", "rev-vdW-DF2": -2.37, "r²SCAN+rVV10": -2.54, "optB88-vdW": -2.69, "BEEF-vdW": -1.62}, {"member": "R = 11-hydroxyundecyl", "rev-vdW-DF2": -2.35, "r²SCAN+rVV10": -2.53, "optB88-vdW": -2.66, "BEEF-vdW": -1.62}, {"member": "R = undecyl", "rev-vdW-DF2": -2.26, "r²SCAN+rVV10": -2.43, "optB88-vdW": -2.55, "BEEF-vdW": -1.53}, {"member": "R = 12,12,12-trifluorododecyl", "rev-vdW-DF2": -2.35, "r²SCAN+rVV10": -2.55, "optB88-vdW": -2.71, "BEEF-vdW": -1.61}, {"member": "R = biphenyl-4-yl", "note": "This layer is overcrowded: in rev-vdW-DF2 that of 4.28 per nm², at -2.00 eV a molecule, is lower even per area.", "rev-vdW-DF2": -1.68, "r²SCAN+rVV10": -1.91, "optB88-vdW": -1.86, "BEEF-vdW": -0.84}, {"member": "R = dodecyl", "rev-vdW-DF2": -2.34, "r²SCAN+rVV10": -2.52, "optB88-vdW": -2.67, "BEEF-vdW": -1.6}, {"member": "R = octadecyl", "rev-vdW-DF2": -2.81, "r²SCAN+rVV10": -2.99, "optB88-vdW": -3.35, "BEEF-vdW": -1.9}], "agreement": {"margin": 0.1, "all methods": {"on_each_member's_sign": {"agree": 12, "disagree": 0}, "on_each_pair's_order": {"agree": 50, "disagree": 1, "too_close_to_tell": 15}}, "r²SCAN+rVV10 against rev-vdW-DF2": {"on_each_member's_sign": {"agree": 12, "disagree": 0}, "on_each_pair's_order": {"agree": 54, "disagree": 0, "too_close_to_tell": 12}, "mean_difference": -0.178, "mean_absolute_difference_as_percent_of_the_mean_size": 8.6, "mean_absolute_difference_in_changes_between_members_as_percent_of_their_mean_size": 5.5}, "optB88-vdW against rev-vdW-DF2": {"on_each_member's_sign": {"agree": 12, "disagree": 0}, "on_each_pair's_order": {"agree": 53, "disagree": 0, "too_close_to_tell": 13}, "mean_difference": -0.224, "mean_absolute_difference_as_percent_of_the_mean_size": 11.0, "mean_absolute_difference_in_changes_between_members_as_percent_of_their_mean_size": 40.5}, "BEEF-vdW against rev-vdW-DF2": {"on_each_member's_sign": {"agree": 12, "disagree": 0}, "on_each_pair's_order": {"agree": 51, "disagree": 1, "too_close_to_tell": 14}, "mean_difference": 0.694, "mean_absolute_difference_as_percent_of_the_mean_size": 33.6, "mean_absolute_difference_in_changes_between_members_as_percent_of_their_mean_size": 30.1}}}, {"quantity": "the change of work function, in eV", "methods_and_checks": ["Plane-wave PAW DFT in VASP 6.6.1, at 0 K with no vibrations. rev-vdW-DF2 relaxed the structures, and r²SCAN+rVV10, optB88-vdW and BEEF-vdW are single points on those. These calculations missed our marks against measured monolayers, as their changes of work function are off by 69 to 87%, mostly too negative, and their energies are unchecked. A second, harder search of 55 random layers found a packing over 0.1 eV lower for 3 of them, by up to 0.3 eV (16%). It moved their changes of work function, which depend strongly on the packing, by about 0.14 eV (12%) on average, and by up to 1.6 eV."], "members": [{"member": "R = ethyl", "rev-vdW-DF2": -2.37, "r²SCAN+rVV10": -2.36, "optB88-vdW": -2.35, "BEEF-vdW": -2.19}, {"member": "R = butyl", "rev-vdW-DF2": -2.34, "r²SCAN+rVV10": -2.32, "optB88-vdW": -2.33, "BEEF-vdW": -2.15}, {"member": "R = phenyl", "rev-vdW-DF2": -2.47, "r²SCAN+rVV10": -2.46, "optB88-vdW": -2.43, "BEEF-vdW": -2.28}, {"member": "R = benzyl", "rev-vdW-DF2": -2.27, "r²SCAN+rVV10": -2.23, "optB88-vdW": -2.23, "BEEF-vdW": -2.11}, {"member": "R = octyl", "rev-vdW-DF2": -2.37, "r²SCAN+rVV10": -2.34, "optB88-vdW": -2.31, "BEEF-vdW": -2.19}, {"member": "R = 11-aminoundecyl", "rev-vdW-DF2": -2.84, "r²SCAN+rVV10": -2.83, "optB88-vdW": -2.79, "BEEF-vdW": -2.63}, {"member": "R = 11-hydroxyundecyl", "rev-vdW-DF2": -2.08, "r²SCAN+rVV10": -2.07, "optB88-vdW": -2.03, "BEEF-vdW": -1.88}, {"member": "R = undecyl", "rev-vdW-DF2": -2.39, "r²SCAN+rVV10": -2.37, "optB88-vdW": -2.35, "BEEF-vdW": -2.21}, {"member": "R = 12,12,12-trifluorododecyl", "rev-vdW-DF2": -0.59, "r²SCAN+rVV10": -0.56, "optB88-vdW": -0.54, "BEEF-vdW": -0.39}, {"member": "R = biphenyl-4-yl", "note": "This layer is overcrowded: in rev-vdW-DF2 that of 4.28 per nm², at -2.00 eV a molecule, is lower even per area.", "rev-vdW-DF2": -2.6, "r²SCAN+rVV10": -2.61, "optB88-vdW": -2.55, "BEEF-vdW": -2.43}, {"member": "R = dodecyl", "rev-vdW-DF2": -2.36, "r²SCAN+rVV10": -2.33, "optB88-vdW": -2.32, "BEEF-vdW": -2.18}, {"member": "R = octadecyl", "rev-vdW-DF2": -2.47, "r²SCAN+rVV10": -2.44, "optB88-vdW": -2.42, "BEEF-vdW": -2.29}], "agreement": {"margin": 0.3, "all methods": {"on_each_member's_sign": {"agree": 12, "disagree": 0}, "on_each_pair's_order": {"agree": 24, "disagree": 0, "too_close_to_tell": 42}}, "r²SCAN+rVV10 against rev-vdW-DF2": {"on_each_member's_sign": {"agree": 12, "disagree": 0}, "on_each_pair's_order": {"agree": 24, "disagree": 0, "too_close_to_tell": 42}, "mean_difference": 0.0192, "mean_absolute_difference_as_percent_of_the_mean_size": 0.9, "mean_absolute_difference_in_changes_between_members_as_percent_of_their_mean_size": 3.3}, "optB88-vdW against rev-vdW-DF2": {"on_each_member's_sign": {"agree": 12, "disagree": 0}, "on_each_pair's_order": {"agree": 25, "disagree": 0, "too_close_to_tell": 41}, "mean_difference": 0.0417, "mean_absolute_difference_as_percent_of_the_mean_size": 1.8, "mean_absolute_difference_in_changes_between_members_as_percent_of_their_mean_size": 3.1}, "BEEF-vdW against rev-vdW-DF2": {"on_each_member's_sign": {"agree": 12, "disagree": 0}, "on_each_pair's_order": {"agree": 25, "disagree": 0, "too_close_to_tell": 41}, "mean_difference": 0.185, "mean_absolute_difference_as_percent_of_the_mean_size": 8.2, "mean_absolute_difference_in_changes_between_members_as_percent_of_their_mean_size": 3.3}}}]}